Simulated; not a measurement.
{"property": "segregation of a dopant, solute or vacancy to a planar fault", "host": "W", "host_structure": "bcc", "fault": "coherent twin boundary on (1 1 2)", "guest": "Rh on a site of W", "series": ["Guests on sites of W at the coherent twin boundary on (1 1 2) in bcc W"], "definition": "A segregation energy is that of the cell with the guest at a site, less that with it at the reference, 9.1 Å from the fault's middle. A negative one means that the fault binds the guest. The crystal is mirrored across the boundary.", "method": "r²SCAN, with plane waves and PAW, in a fixed periodic cell of 168 sites, in which the faults lie 18 Å apart and the guest 9.0 Å from its images. The learned potential PET-MAD, which knows no charge, relaxed 15 starts, with the guest or its neighbours pushed off each site. r²SCAN relaxed every atom, from each ideal site, keeping each start's symmetry, with each grain's centre held sideways, and also the joint centre of the two twin planes. The plane waves faded out smoothly about a cutoff of 450 eV, with Gaussian smearing of 0.2 eV, and energies are taken to zero width. It was relaxed on 4×4×1 k-points, and its energy is on 7×7×2. The DFT code's search for lower electronic states ran on each final structure, on the coarser mesh, and included magnetic ones. PBEsol and RPBE repeated the main sites as single points on r²SCAN's structures, at 360 and 360 eV. The structures were scaled by 0.995 for PBEsol and 1.009 for RPBE, which brings the pure host to that functional's own volume. There is no spin–orbit coupling, and no vibration or temperature. Neighbours are listed out to 3.35 Å, or to 1.22 times the nearest one's distance if that is more.", "known_errors": "These segregation energies haven't been checked against measurements. Wider or longer cells, or denser k-meshes, moved the energies of ten substitutional solutes in nonmagnetic elemental metals by 0.005 eV (5%) on average, and at most by 0.02. Larger cells weren't tried in compounds. A search with three times the starts and no symmetry changed one of 13 cases drawn at random, none of them an interstitial, by over 0.01 eV. That was Ni in TiN, by 0.06, which can leave its site in several directions. A metal's expansion is an estimate, corrected by the finer mesh's stress and a guessed stiffness, and can differ by 0.05 Å from its relaxed structure's.", "segregation_energy_on_the_site_nearest_the_fault's_middle_eV": {"r2SCAN": -0.607, "PBEsol": -0.55, "RPBE": -0.538}, "agreement": "The methods agree on the sign. They span 0.069, or 12% of their mean size.", "lowest_site_near_the_fault": {"height_ang": -1.37, "segregation_energy_eV": {"r2SCAN": -0.77, "PBEsol": -0.721, "RPBE": -0.7}}, "sites": [{"height_ang": 0.0, "segregation_energy_eV": {"r2SCAN": -0.607, "PBEsol": -0.55, "RPBE": -0.538}, "r2SCAN": {"without_the_guest": {"neighbours_ang": "2 W at 2.744, 6 W at 2.787, 4 W at 3.190, 2 W at 3.215", "bader_charge_e": 0.02}, "neighbours_ang": "1 W at 2.747, 2 W at 2.753, 4 W at 2.798, 1 W at 2.838, 4 W at 3.134, 2 W at 3.233", "move_off_the_site_ang": 0.06, "bader_charge_e": -0.84, "segregation_on_the_coarser_mesh_eV": -0.611}}, {"height_ang": -1.37, "segregation_energy_eV": {"r2SCAN": -0.77, "PBEsol": -0.721, "RPBE": -0.7}, "r2SCAN": {"without_the_guest": {"neighbours_ang": "1 W at 2.721, 2 W at 2.729, 3 W at 2.743, 2 W at 2.788, 1 W at 3.154, 2 W at 3.161, 2 W at 3.190", "bader_charge_e": -0.02}, "neighbours_ang": "3 W at 2.705, 2 W at 2.723, 1 W at 2.819, 2 W at 2.854, 1 W at 3.051, 2 W at 3.128, 2 W at 3.138", "move_off_the_site_ang": 0.08, "bader_charge_e": -0.87, "segregation_on_the_coarser_mesh_eV": -0.775}}, {"height_ang": -2.63, "segregation_energy_eV": {"r2SCAN": -0.233}, "r2SCAN": {"without_the_guest": {"neighbours_ang": "2 W at 2.729, 3 W at 2.743, 2 W at 2.752, 1 W at 2.785, 4 W at 3.163, 1 W at 3.172, 1 W at 3.215", "bader_charge_e": 0.0}, "neighbours_ang": "1 W at 2.723, 2 W at 2.754, 2 W at 2.766, 2 W at 2.784, 1 W at 2.810, 2 W at 3.088, 1 W at 3.121, 2 W at 3.162, 1 W at 3.215", "move_off_the_site_ang": 0.05, "bader_charge_e": -0.85, "segregation_on_the_coarser_mesh_eV": -0.242}}, {"height_ang": -7.81, "segregation_energy_eV": {"r2SCAN": 0.017}, "r2SCAN": {"without_the_guest": {"neighbours_ang": "7 W at 2.745, 1 W at 2.749, 6 W at 3.170", "bader_charge_e": 0.0}, "neighbours_ang": "7 W at 2.767, 1 W at 2.772, 6 W at 3.132", "move_off_the_site_ang": 0.0, "bader_charge_e": -0.85, "segregation_on_the_coarser_mesh_eV": 0.019}}, {"height_ang": -9.11, "role": "the reference", "stands_at_eV": 0.0, "r2SCAN": {"without_the_guest": {"neighbours_ang": "8 W at 2.745, 6 W at 3.169", "bader_charge_e": 0.0}, "neighbours_ang": "8 W at 2.767, 6 W at 3.132", "move_off_the_site_ang": 0.0, "bader_charge_e": -0.85}}], "relaxation_volume_at_the_reference_from_the_cell's_pressure_r2SCAN_ang3": -1.6, "clean_fault_r2SCAN": {"energy_mJ_per_m2": 827, "expansion_along_the_normal_ang": 0.09, "volume_for_each_site_ang3": 16.0}, "perfect_crystal_r2SCAN": {"space_group": "Im-3m (229)", "unstrained_cell_to_which_the_indices_refer": {"a_ang": 3.169, "b_ang": 3.169, "c_ang": 3.169, "alpha": 90.0, "beta": 90.0, "gamma": 90.0}, "bulk_modulus_at_fixed_shape_and_sites_GPa": 319}, "structures_r2SCAN": {"about": "The atoms are those nearest the guest, in Å from it, with z along the fault's normal.", "cell_ang": [[0.0, -8.963, 0.0], [8.233, 4.482, 0.0], [0.0, 0.0, 36.425]], "at_a_height_of_0.0_ang": ["Rh 0.000 0.000 0.000", "W -2.747 0.000 0.000", "W -0.828 0.000 -2.626", "W -0.828 0.000 2.626", "W 1.000 -2.234 -1.355", "W 1.000 -2.234 1.355", "W 1.000 2.234 -1.355", "W 1.000 2.234 1.355", "W 2.838 0.000 0.000", "W -1.738 2.231 -1.352", "W -1.738 2.231 1.352", "W -1.738 -2.231 -1.352", "W -1.738 -2.231 1.352", "W 1.896 0.000 -2.618", "W 1.896 0.000 2.618", "W -3.581 0.000 -2.622", "W -3.581 0.000 2.622", "W 0.077 4.482 0.000", "W 0.082 -2.237 -3.925", "W 0.082 -2.237 3.925", "W 0.082 2.237 -3.925", "W 0.082 2.237 3.925", "W 3.737 -2.237 -1.372", "W 3.737 -2.237 1.372", "W 3.737 2.237 -1.372", "W 3.737 2.237 1.372"], "at_the_reference": ["Rh 0.000 0.000 0.000", "W -0.923 2.260 1.302", "W -0.922 0.000 -2.609", "W 0.922 0.000 2.609", "W 0.923 2.260 -1.302", "W -0.923 -2.260 1.302", "W 0.923 -2.260 -1.302", "W 2.768 0.000 0.000", "W -2.768 0.000 0.000", "W -1.806 0.000 2.557", "W 1.806 0.000 -2.557", "W -1.808 2.216 -1.278", "W 1.808 2.216 1.278", "W -1.808 -2.216 -1.278", "W 1.808 -2.216 1.278", "W -3.654 -2.238 1.293", "W 3.654 2.238 -1.293", "W -3.654 2.238 1.293", "W 3.654 -2.238 -1.293", "W 3.658 0.000 2.583", "W -3.658 0.000 -2.583", "W 0.006 2.238 3.879", "W -0.006 2.238 -3.879", "W 0.006 -2.238 3.879", "W -0.006 -2.238 -3.879", "W 0.000 -4.482 0.000"]}, "run_times": ["r²SCAN relaxation of the perfect crystal, in the DFT code (1 atoms): 11 s on 8 vCPUs (AMD EPYC).", "a search of a boundary's structures on the learned potential PET-MAD (28 atoms): 39 s on 16 vCPUs (Intel Xeon).", "r²SCAN relaxation of a fault, with single points of it and of the perfect crystal, in the DFT code (28 atoms): 978 s on 16 vCPUs (AMD EPYC).", "a search of a guest's sites and forms on the learned potential PET-MAD (168 atoms): 76 s on 16 vCPUs (AMD EPYC).", "r²SCAN runs of the wide cell without a guest, in the DFT code, 2 runs (168 atoms): 307 to 742 s each on 16 vCPUs (AMD EPYC, AMD EPYC 9755).", "r²SCAN relaxation and single point of a guest at one site, in the DFT code, 5 runs (168 atoms): 1,808 to 3,080 s each on 32 vCPUs (AMD EPYC, AMD EPYC 9755, Intel Xeon).", "PBEsol search for the perfect crystal's volume, in the DFT code (1 atoms): 5 s on 8 vCPUs (AMD EPYC).", "PBEsol single points on r²SCAN's structures, in the DFT code, 3 runs (168 atoms): 1,576 to 2,410 s each on 16 vCPUs (Intel Xeon, Intel Xeon 6975P-C).", "RPBE search for the perfect crystal's volume, in the DFT code (1 atoms): 5 s on 8 vCPUs (AMD EPYC).", "RPBE single points on r²SCAN's structures, in the DFT code, 3 runs (168 atoms): 1,347 to 5,623 s each on 16 vCPUs (AMD EPYC, Intel Xeon)."]}